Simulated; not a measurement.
{"formula": "KZrPS5", "space_group": "C2/m", "property": "orbital make-up of the electronic states", "method": {"name": "r²SCAN+rVV10, with Löwdin's projections of the states", "program": "our DFT code", "known_error": "In our tests on 61 crystals, our DFT code and VASP agreed within 0.05 eV on a centre and 1 point on a share nine times in ten, but another choice of orbitals often changes a share by 10 to 60% of itself, and typically moves a centre by 0.1 eV, or by 0.3 for an early metal's d and 0.7 for a metal's p."}, "notes": ["Our DFT code projects the states on free atoms' orbitals, made orthogonal by Löwdin's method, and our own script averages over energy, so counts and shares are approximate.", "A shell's centre is the mean energy of the middle 80% of its filled states, over all its element's atoms, and its marks are the means around their 10% and 90% points. Its count includes its share of the bonds, so a formally empty shell has one too.", "Energies are from the valence-band top, and states are counted down to −17 eV. A shell may have gaps between its marks, so its centre is a mean and needn't be a level. Weight in a distant band can pull a mark far out, and the centre too.", "The shares of the highest filled and the lowest empty state are means over any states that are degenerate with them. Those within 0.3 eV can differ, since a flatter band nearby can outweigh that state.", "The rest of the states lies in shells that aren't named, such as most elements' outer s, or in no orbital, as between the atoms. Most metals' empty p shells aren't projected on, so their neighbours' counts and shares take in part of that weight.", "The remaining notes are on the crystal's structure and ground state.", "The gap in r²SCAN+rVV10 is typically 20 to 30% too narrow, by our tests."], "values": {"filled_shells": {"K 3p": {"electrons_per_atom": 6.0, "centre_eV": -12.63, "lower_mark_eV": -12.8, "upper_mark_eV": -12.3}, "Zr 4d": {"electrons_per_atom": 2.6, "centre_eV": null, "lower_mark_eV": null, "upper_mark_eV": -1.0}, "P 3p": {"electrons_per_atom": 2.8, "centre_eV": null, "lower_mark_eV": null, "upper_mark_eV": -4.0}, "S 3p": {"electrons_per_atom": 4.6, "centre_eV": -1.97, "lower_mark_eV": -5.0, "upper_mark_eV": -0.4}}, "shares_within_0.3_eV_of_the_valence_band_top_percent": {"S 3p": 96, "Zr 4d": 2, "the rest": 2}, "shares_within_0.3_eV_of_the_conduction_band_bottom_percent": {"Zr 4d": 75, "S 3p": 17, "P 3p": 1, "the rest": 8}, "shares_of_the_highest_filled_state_percent": {"S 3p": 98, "Zr 4d": 1, "the rest": 2}, "shares_of_the_lowest_empty_state_percent": {"Zr 4d": 74, "S 3p": 16, "P 3p": 1, "the rest": 9}}, "structure": {"cell": {"a": 17.872, "b": 7.443, "c": 6.305, "beta": 98.11}, "sites": [["K", "4i", 0.2261, 0, 0.2298], ["Zr", "4g", 0, 0.2282, 0], ["P", "4i", 0.363, 0, 0.7793], ["S", "4i", 0.0633, 0, 0.8139], ["S", "4i", 0.2509, 0, 0.7415], ["S", "4i", 0.4093, 0, 0.1043], ["S", "8j", 0.092, 0.2775, 0.3482]], "relaxed_in": "r²SCAN+rVV10", "starting_structure": "a guess, made by putting other elements into another crystal's structure, and relaxing or resizing it with learned potentials"}, "ground_state": {"method": "r²SCAN+rVV10", "program": "our DFT code", "energy_above_hull_meV_per_atom": 0, "magnetic_order": "none"}, "notes_on_the_results": {"notes": ["Part of Zr 4d lies far down, among the s bands, which pull its lower mark down to −9.5 eV, and can pull its centre too, which comes out at −2.77 eV, so neither is given as a value.", "Part of P 3p lies far down, among the s bands, which pull its lower mark down to −12.7 eV, and can pull its centre too, which comes out at −7.42 eV, so neither is given as a value.", "The highest energy at which K 3p holds most of the states is −12.49 eV, with no empty range between that and the next filled states."]}, "run_times": {"this_property": ["Our DFT code, r²SCAN+rVV10 single point with density of states (16 atoms, 4×4×4 k-mesh, 576-point k-mesh for the density of states): 41 s on 16 vCPUs (AMD EPYC)."]}}